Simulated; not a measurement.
{"material": "Fm-3m PaN(111) on 4H SiC(0001)A", "family": "metals on semiconductors and insulators", "design": {"substrate": "SiC 4H", "film": "PaN", "fit": 1}, "method": "One abrupt interface between two stoichiometric slabs in vacuum, at 0 K, with the film strained to the substrate. Indices are on the axes of each space group's standard setting. Each crystal was relaxed beforehand in r²SCAN+rVV10 in VASP. The learned potential PET-MAD ranked its faces and endings, and with D3 chose the arrangement, and but for magnetic metals and some other magnets set the film's thinning and inner displacements and each slab's far face, which DFT holds as they are. r²SCAN+rVV10 in our DFT code (PAW, 480 eV, dipole correction) relaxed up to 6 Å on each side of the interface, and the same atoms of each slab alone, for up to three pairs of endings. The values are those of the pair whose joined cell has the lowest energy in that DFT, once their unlike far faces are allowed for. The joined cells have the same atoms, and what one far face costs more than another is taken from single points of the same method, on slabs as wide as one repeat of the ending, which have those far faces, as the potential relaxed them, under the same top. Band edges are those of the unstrained bulk crystals in HSE06, plus any spin–orbit shift, lined up by the atoms' potentials in each slab's middle, and followed to the interface along any field there.", "check_against_measurements": {"summary": "The barriers were compared with published measurements on 249 pairs, whatever face was measured and with a pair's two barriers related by its measured gap, and were 0.45 eV off for electrons and 0.53 for holes (root mean square), with the largest misses on wide gaps. Their differences between two substrates under one metal beat predicting none, though for electrons only narrowly without the gaps of over 5 eV, but those between two metals on one substrate didn't: they were 0.44 eV off against 0.38, though 70% of those measured at 0.2 eV or more had the right sign. The works were compared with those of 62 pairs, mostly from liquid drops on ceramics or glass and then raised by 28% (the median by which the solid metals' calculated surface energies exceed their liquids' measured surface tensions), and were 0.76 J/m² too high on average, most of all on nitrides, SiC and diamond, and their differences were worse than predicting none (1.04 against 0.54 J/m²). The dipole is unchecked. Where two metals' barriers were calculated to differ by 0.65 eV or more, the measured difference was typically a third of that, so a ranking of metals is the calculation's, and may not hold in real contacts. The 25 electron barriers that were calculated at 0.6 eV or less, with 1.5 eV or more for holes, were 0.5 eV too low on average. About a fifth of the library was added after this comparison: most of its magnets, ordered alloys and semimetals, every crystal of over 24 atoms, and those with Pr, Nd or a noble gas. Eleven electron barriers with those metals, seven of them Cr's, were then 0.77 eV off, or 0.43 without Cr on BN, which was 2.2 eV too low. Three more were stopped unfinished.", "properties": {"electron barrier": {"bar": "missed, with an error in a change of substrate of 0.63 eV, against a bar of 0.40 and 1.31 for predicting no change", "least_change_taken_as_resolved": "0.65 eV"}, "hole barrier": {"bar": "missed, with an error in a change of substrate of 0.80 eV, against a bar of 0.40 and 1.71 for predicting no change", "least_change_taken_as_resolved": "0.8 eV"}}, "failed": {"a barrier's change between two metals on one substrate": "an error of 0.44 eV, against a bar of 0.40 and 0.38 for predicting no change", "work of separation": "an error in a change of 1.04 J/m², against a bar of 0.45 and 0.54 for predicting no change"}}, "known_limit": "Against measurements of liquid metals on crystals with a gap, this method's works of separation did worse than predicting no change. They are those of ideal, clean faces, and can be many times the measured ones, above all on diamond, SiC and nitrides.", "warnings": ["Nothing tests how far the two crystals would react in time, or whether this interface could be grown. Other faces, endings or oxygen contents can give very different values."], "caution": "Some of these results are doubtful; see the notes after them.", "substrate": {"formula": "SiC", "space_group": "P6_3mc (4H)", "lattice_lengths_A": [3.074, 3.074, 10.063], "face": "(0001)A", "cells_in_the_ending": 4, "outer_planes_before_relaxing": "C, Si₄ at 1.9 Å, C₄ at 2.5 Å", "on_the_relaxed_bare_face": "each element's outermost atom lies at a depth of 0.0 Å for C and 1.1 Å for Si", "hse06_gap_eV": 3.14, "r2scan_rvv10_gap_without_spin_orbit_coupling_eV": 2.57, "spin_orbit_coupling_included": false, "bare_ionisation_energy_eV": 7.45, "bare_electron_affinity_eV": 4.31}, "film": {"formula": "PaN", "space_group": "Fm-3m", "lattice_lengths_A": [4.935, 4.935, 4.935], "face": "(111)", "cells_in_the_ending": 1, "outer_planes_before_relaxing": "Pa, N at 1.4 Å, Pa at 2.8 Å", "on_the_relaxed_bare_face": "each element's outermost atom lies at a depth of 0.0 Å for Pa and 1.3 Å for N", "note": "The lattice lengths are the unstrained crystal's, and the bare levels the strained film's.", "bare_work_function_eV": 3.3}, "fit": "3 cells of PaN(111) on 4 of SiC(0001)A, with [11-2] along [11-20], in 32.7 Å² and 110 atoms; the film is strained by +1.7% and +1.7% in the plane and −2.7% along its normal", "values": {"electron_barrier_eV": 1.77, "hole_barrier_eV": 1.37, "work_of_separation_J_per_m2": 4.3, "shortest_distance_across_A": 2.23, "interface_dipole_eV": -2.79}, "standard_errors": {"work_of_separation_J_per_m2": 0.01, "electron_barrier_eV": 0.03, "hole_barrier_eV": 0.03, "interface_dipole_eV": 0.06}, "definitions": {"electron_barrier_eV": "The substrate's conduction edge less the Fermi level.", "hole_barrier_eV": "The Fermi level less the substrate's valence edge.", "work_of_separation_J_per_m2": "The energy to part the interface into two relaxed slabs, with the film still strained.", "shortest_distance_across_A": "The shortest distance between an atom of the substrate and one of the film.", "interface_dipole_eV": "How far joining raises the film's levels against the substrate's, from where a common vacuum level puts them.", "standard_errors": "Rough allowances for tied endings, a field in a slab, charge in r²SCAN's bands or a semimetal's gap on the k-mesh. They aren't statistical, and leave out the method's own error."}, "search": ["the learned potential PET-MAD, with D3's dispersion, relaxed 48 placings of 6 pairs of endings, and has a work of separation of 4.55 J/m² for this one", "SiC(0001)A is made neutral by a partly filled outer plane, and ends, before relaxing and in 4 cells of its face, in C, Si₄ at 1.9 Å, C₄ at 2.5 Å", "PaN ends, before relaxing and in one cell of its face, in Pa, N at 1.4 Å, Pa at 2.8 Å"], "other_endings": ["in the same DFT with SiC ending in another arrangement of the same planes, which ranks 0.03 J/m² behind: electron barrier 1.72 eV, hole barrier 1.42 eV, dipole −2.92 eV and work of separation 4.32 J/m², with a bare ionisation energy of 7.63 eV for SiC and Pa–C nearest across (its joined cell's furthest atom, of C, moved 0.24 Å; less sure, for a field in a slab, states deep in a bare slab's gap and a rearranged bare slab)", "in the same DFT with SiC ending in Si₃, C₄ at 0.6 Å, Si₄ at 2.5 Å, which ranks 0.28 J/m² behind: electron barrier 1.36 eV, hole barrier 1.78 eV, dipole −0.11 eV and work of separation 4.71 J/m², with a bare ionisation energy of 5.19 eV for SiC and Pa–C nearest across (its joined cell's furthest atom, of Pa, moved 1.05 Å; less sure, for a field in a slab and states deep in a bare slab's gap)", "another pair of endings ties with the first in this ranking, so its values could have come first"], "bonding": "shortest distance across 2.23 Å (Pa–C, the film's atom first); contacts within 1.17 times their covalent radii and 0.7 Å of both atoms' shortest: Pa–C 9.2 per nm² at 2.23–2.37 Å, Pa–Si 3.1 per nm² at 2.97 Å", "structure": {"cell_A": [[6.148, 0.0, 0.0], [-3.074, 5.324, 0.0], [0.0, 0.0, 51.2]], "symbols": "C C C Si Si Si Si C C C C Si Si Si Si C C C C Si Si Si Si C C C C Si Si Si Si C C C C Si Si Si Si C C C C Si Si Si Si C C C C Si Si Si Si C C C C Si Si Si Si C C C C Si Si Si Si C C C C Si Si Si Si C N Pa N Pa N Pa N Pa N Pa N Pa N Pa N Pa N Pa N Pa N Pa N Pa N Pa N Pa N Pa", "substrate_atoms": 80, "positions_from_the_learned_potential_A": [[3.04, 3.54, 6.54], [1.53, 0.92, 6.53], [0.01, 3.54, 6.54], [-2.9, 5.22, 7.05], [-1.55, 2.84, 7.04], [-0.17, 5.23, 7.04], [1.53, 2.66, 6.96], [6.13, 0.01, 8.95], [4.61, 2.64, 8.95], [3.09, 0.01, 8.95], [1.54, 2.66, 8.96], [1.54, 4.42, 9.56], [3.06, 1.78, 9.56], [-1.54, 4.44, 9.56], [0.01, 1.78, 9.56], [1.54, 4.44, 11.45], [3.07, 1.77, 11.45], [-1.54, 4.44, 11.45], [-0.0, 1.77, 11.45], [0.0, 0.0, 12.08], [-1.54, 2.66, 12.08], [3.07, -0.0, 12.08], [1.54, 2.66, 12.08], [0.0, 0.0, 13.96], [-1.54, 2.66, 13.96], [3.07, -0.0, 13.96], [1.54, 2.66, 13.96], [4.61, 0.89, 14.59], [3.07, 3.55, 14.59], [1.54, 0.89, 14.59], [-0.0, 3.55, 14.59], [4.61, 0.89, 16.48], [3.07, 3.55, 16.48], [1.54, 0.89, 16.48], [-0.0, 3.55, 16.48], [0.0, 0.0, 17.11], [-1.54, 2.66, 17.11], [3.07, -0.0, 17.11], [1.54, 2.66, 17.11], [0.0, 0.0, 18.99], [-1.54, 2.66, 18.99], [3.07, -0.0, 18.99], [1.54, 2.66, 18.99], [1.54, 4.44, 19.62], [3.07, 1.77, 19.62], [-1.54, 4.44, 19.62], [-0.0, 1.77, 19.62], [1.54, 4.44, 21.51], [3.07, 1.77, 21.51], [-1.54, 4.44, 21.51], [-0.0, 1.77, 21.51], [0.0, 0.0, 22.14], [-1.54, 2.66, 22.14], [3.07, -0.0, 22.14], [1.54, 2.66, 22.14], [0.0, 0.0, 24.02], [-1.54, 2.66, 24.02], [3.07, -0.0, 24.02], [1.54, 2.66, 24.02], [4.61, 0.89, 24.65], [3.07, 3.55, 24.65], [1.54, 0.89, 24.65], [-0.0, 3.55, 24.65], [4.62, 0.88, 26.54], [3.06, 3.55, 26.54], [1.54, 0.89, 26.55], [-0.01, 3.55, 26.54], [-3.06, 5.32, 27.18], [4.6, 2.66, 27.15], [0.01, 5.32, 27.16], [1.53, 2.67, 27.17], [-3.04, 5.32, 29.08], [4.59, 2.66, 29.01], [3.1, 0.0, 29.03], [1.5, 2.67, 29.06], [1.56, 4.45, 29.72], [3.04, 1.78, 29.67], [-1.48, 4.41, 29.71], [-0.05, 1.78, 29.68], [-0.34, 1.79, 31.5], [-2.46, 5.3, 44.67], [2.67, 3.52, 43.83], [1.64, 5.31, 42.2], [-2.46, 5.3, 40.91], [2.66, 3.53, 39.49], [1.63, 5.31, 38.1], [-2.47, 5.3, 36.72], [2.65, 3.53, 35.3], [4.73, 0.03, 33.94], [-2.51, 5.29, 32.46], [3.69, 1.75, 44.67], [-0.41, 5.3, 43.83], [1.64, 1.76, 42.2], [3.69, 1.75, 40.91], [-0.42, 5.31, 39.49], [1.63, 1.76, 38.1], [3.66, 1.76, 36.74], [-0.42, 5.31, 35.3], [1.57, 1.75, 33.92], [3.74, 1.78, 32.63], [0.61, 3.53, 44.67], [-0.41, 1.75, 43.83], [-1.44, 3.53, 42.2], [0.62, 3.53, 40.91], [-0.42, 1.76, 39.49], [-1.44, 3.53, 38.1], [0.6, 3.56, 36.73], [-0.4, 1.76, 35.34], [-1.42, 3.52, 33.94], [0.59, 3.55, 32.53]], "relaxed_positions_A": [[3.04, 3.54, 6.54], [1.53, 0.92, 6.53], [0.01, 3.54, 6.54], [-2.9, 5.22, 7.05], [-1.55, 2.84, 7.04], [-0.17, 5.23, 7.04], [1.53, 2.66, 6.96], [6.13, 0.01, 8.95], [4.61, 2.64, 8.95], [3.09, 0.01, 8.95], [1.54, 2.66, 8.96], [1.54, 4.42, 9.56], [3.06, 1.78, 9.56], [-1.54, 4.44, 9.56], [0.01, 1.78, 9.56], [1.54, 4.44, 11.45], [3.07, 1.77, 11.45], [-1.54, 4.44, 11.45], [0.0, 1.77, 11.45], [0.0, 0.0, 12.08], [-1.54, 2.66, 12.08], [3.07, 0.0, 12.08], [1.54, 2.66, 12.08], [0.0, 0.0, 13.96], [-1.54, 2.66, 13.96], [3.07, 0.0, 13.96], [1.54, 2.66, 13.96], [4.61, 0.89, 14.59], [3.07, 3.55, 14.59], [1.54, 0.89, 14.59], [0.0, 3.55, 14.59], [4.61, 0.89, 16.48], [3.07, 3.55, 16.48], [1.54, 0.89, 16.48], [0.0, 3.55, 16.48], [0.0, 0.0, 17.11], [-1.54, 2.66, 17.11], [3.07, 0.0, 17.11], [1.54, 2.66, 17.11], [0.0, 0.0, 18.99], [-1.54, 2.66, 18.99], [3.07, 0.0, 18.99], [1.54, 2.66, 18.99], [1.54, 4.44, 19.62], [3.07, 1.77, 19.62], [-1.54, 4.44, 19.62], [0.0, 1.77, 19.62], [1.54, 4.44, 21.51], [3.07, 1.77, 21.51], [-1.54, 4.44, 21.51], [0.0, 1.77, 21.51], [0.0, 0.0, 22.14], [-1.54, 2.66, 22.14], [3.07, 0.0, 22.14], [1.54, 2.66, 22.14], [0.0, 0.0, 24.02], [-1.54, 2.66, 24.02], [3.07, 0.0, 24.02], [1.54, 2.66, 24.02], [4.61, 0.89, 24.65], [3.07, 3.55, 24.65], [1.54, 0.89, 24.65], [0.0, 3.55, 24.65], [4.63, 0.88, 26.55], [3.06, 3.55, 26.55], [1.55, 0.89, 26.56], [-0.01, 3.55, 26.54], [-3.06, 5.32, 27.19], [4.6, 2.66, 27.16], [0.02, 5.32, 27.17], [1.52, 2.67, 27.17], [-3.02, 5.32, 29.1], [4.58, 2.66, 29.02], [3.11, 0.0, 29.05], [1.49, 2.67, 29.06], [1.58, 4.45, 29.73], [3.02, 1.78, 29.69], [-1.45, 4.4, 29.73], [-0.06, 1.78, 29.68], [-0.32, 1.77, 31.52], [-2.47, 5.28, 44.67], [2.66, 3.51, 43.84], [1.63, 5.29, 42.21], [-2.47, 5.29, 40.91], [2.65, 3.52, 39.5], [1.62, 5.29, 38.11], [-2.47, 5.28, 36.71], [2.65, 3.52, 35.3], [4.74, 0.02, 33.9], [-2.52, 5.26, 32.47], [3.68, 1.74, 44.67], [-0.42, 5.28, 43.84], [1.63, 1.74, 42.21], [3.68, 1.74, 40.91], [-0.43, 5.29, 39.5], [1.62, 1.74, 38.11], [3.66, 1.74, 36.71], [-0.43, 5.29, 35.29], [1.54, 1.73, 33.86], [3.7, 1.75, 32.58], [0.6, 3.51, 44.67], [-0.42, 1.73, 43.84], [-1.45, 3.51, 42.21], [0.6, 3.51, 40.91], [-0.43, 1.74, 39.5], [-1.45, 3.52, 38.11], [0.6, 3.53, 36.71], [-0.42, 1.74, 35.34], [-1.42, 3.47, 33.88], [0.59, 3.54, 32.52]], "largest_force_eV_per_A": 0.044}, "notes_on_the_results": {"warnings": ["The slab of SiC carries a field, by which its levels are put 0.14 eV lower at the interface than in its middle. The values are less sure for that.", "Alone, the slab of SiC has states deep in its gap, as a face that isn't fully reconstructed does. Its bare levels, the dipole and the work may therefore be far from a real surface's, and so may the line-up where the crystals hardly bond.", "Alone, the slab of SiC has rearranged, moving an atom of C by 1.9 Å. Its bare levels are that slab's, and the work is measured against it.", "The comparison with measurements ranked the pairs of endings by their works of separation less the learned potential's costs of cutting their faces, and wasn't repeated with this ranking."]}, "run_times": ["structure search with the learned potential PET-MAD and D3 (110 atoms): 349 s on 16 vCPUs (Intel Xeon).", "r²SCAN+rVV10 potentials and edges of a bulk crystal in our DFT code (8 atoms): 9 s on 16 vCPUs (AMD EPYC).", "HSE06 band edges of a bulk crystal in our DFT code (8 atoms): 6 s on 16 vCPUs (AMD EPYC).", "r²SCAN+rVV10 relaxation of a slab in our DFT code, 6 runs (30 to 110 atoms): 468 to 5,318 s each on 16 vCPUs (Intel Xeon).", "r²SCAN+rVV10 single point of a slab in our DFT code, 4 runs (30 to 110 atoms): 202 to 3,336 s each on 16 vCPUs (Intel Xeon).", "r²SCAN+rVV10 relaxation of a slab in our DFT code, 3 runs (80 atoms): 64 to 102 s each on 16 vCPUs (AMD EPYC).", "r²SCAN+rVV10 single point of a slab in our DFT code, 3 runs (80 atoms): 53 to 58 s each on 16 vCPUs (AMD EPYC).", "r²SCAN+rVV10 single points of two or three slabs that differ in their far faces, for the ranking, in our DFT code, 2 runs (80 to 112 atoms): 136 to 218 s each on 16 vCPUs (Intel Xeon).", "HSE06 band edges of SiC, at listed points and over the zone, in our DFT code (8 atoms): 7 s on 16 vCPUs (AMD EPYC)."]}